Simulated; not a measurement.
{"series": "The size of Ca on a site of Ga in crystals with a gap, at the charge 0", "what_changes": "the host", "about": "These values are gathered from the members' own records, and the series may have further members that aren't given here. A pair of members is compared in the methods that have both. The methods disagree on it if two put it in opposite orders, each by more than any stated margin, and it's otherwise too close to tell if one is within that margin. Signs are counted likewise. A percentage is null where the mean size is within the margin. Agreement between methods doesn't show that they're right.", "quantities": [{"quantity": "the relaxation volume, in Å³", "methods_and_checks": ["Plane-wave PAW DFT, from supercells' stresses, with each method on its own lattice. Against measurements, and as a share of their mean size, HSE06 missed the volumes of 12 dopants in Si, Ge, GaAs and diamond by 20% on average, the pressure shifts of 16 levels in Si, Ge, GaAs and InP by 19%, and the traceless dipoles of 6 defects in Si and diamond by 26%, with every clear sign right. Most of those levels' shifts are largely the band's own. No other host was checked, and so no oxide or nitride."], "members": [{"member": "wurtzite GaN", "HSE06": 11.4, "DD-r²SCAN": 11.3, "HSEsol": 10.8}, {"member": "β-Ga2O3", "HSE06": 13.4, "DD-r²SCAN": 13.3, "HSEsol": 10.7}], "agreement": {"margin": 0.7, "all methods": {"on_each_member's_sign": {"agree": 2, "disagree": 0}, "on_each_pair's_order": {"agree": 0, "disagree": 0, "too_close_to_tell": 1}}, "DD-r²SCAN against HSE06": {"on_each_member's_sign": {"agree": 2, "disagree": 0}, "on_each_pair's_order": {"agree": 1, "disagree": 0}, "mean_difference": -0.1, "mean_absolute_difference_as_percent_of_the_mean_size": 0.8, "mean_absolute_difference_in_changes_between_members_as_percent_of_their_mean_size": 0.0}, "HSEsol against HSE06": {"on_each_member's_sign": {"agree": 2, "disagree": 0}, "on_each_pair's_order": {"agree": 0, "disagree": 0, "too_close_to_tell": 1}, "mean_difference": -1.65, "mean_absolute_difference_as_percent_of_the_mean_size": 13.3, "mean_absolute_difference_in_changes_between_members_as_percent_of_their_mean_size": 105.0}}}]}